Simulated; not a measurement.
{"formula": "TiAg9", "space_group": "C2/m", "property": "orbital make-up of the electronic states", "method": {"name": "r²SCAN, with Löwdin's projections of the states", "program": "our DFT code", "known_error": "In our tests on 61 crystals, our DFT code and VASP agreed within 0.05 eV on a centre and 1 point on a share nine times in ten, but another choice of orbitals often changes a share by 10 to 60% of itself, and typically moves a centre by 0.1 eV, or by 0.3 for an early metal's d and 0.7 for a metal's p."}, "notes": ["Our DFT code projects the states on free atoms' orbitals, made orthogonal by Löwdin's method, and our own script averages over energy, so counts and shares are approximate.", "A shell's centre is the mean energy of the middle 80% of its filled states, over all its element's atoms, and its marks are the means around their 10% and 90% points. Its count includes its share of the bonds, so a formally empty shell has one too.", "Energies are from the Fermi level, and states are counted down to −12 eV, or −17 for Ti 3d. A shell may have gaps between its marks, so its centre is a mean and needn't be a level. Weight in a distant band can pull a mark far out, and the centre too.", "Densities of states are of both spins, and are converged to about 5%, except beside narrow peaks and in dips. Those at the Fermi level are averaged over about 0.1 eV, so beside a steep edge they take in its tail.", "The remaining notes are on the crystal's structure and ground state.", "r²SCAN can give a metal moments that are too large, or that the real one lacks, and can choose the wrong order."], "caution": "Some of these results are doubtful; see the notes after them.", "structure": {"cell": {"a": 9.136, "b": 4.058, "c": 9.286, "beta": 90.67}, "sites": [["Ti", "2a", 0, 0, 0], ["Ag", "2d", 0, 0.5, 0.5], ["Ag", "4i", 0.1007, 0, 0.2996], ["Ag", "4i", 0.2001, 0, 0.6006], ["Ag", "4i", 0.2995, 0, 0.9028], ["Ag", "4i", 0.4031, 0, 0.1991]], "relaxed_in": "r²SCAN", "starting_structure": "a guess, made by putting other elements into a structure that a learned potential had relaxed, and scaling its cell"}, "values": {"filled_shells": {"Ti 3d": {"electrons_per_atom": 2.9, "centre_eV": -1.47, "lower_mark_eV": -5.4, "upper_mark_eV": -0.2}, "Ag 4d": {"electrons_per_atom": 9.8, "centre_eV": -4.88, "lower_mark_eV": -6.2, "upper_mark_eV": -3.5}}, "states_at_the_fermi_level_per_eV_per_atom": 0.4, "mean_states_per_eV_per_atom_in_ranges_from_the_fermi_level": {"−1.5 to 0 eV": 0.37, "−0.3 to 0 eV": 0.43, "0 to 0.3 eV": 0.39, "0 to 1.5 eV": 0.49}, "shares_at_the_fermi_level_percent": {"Ti 3d": 44, "Ag 4d": 10, "the rest": 46}, "states_at_the_fermi_level_per_eV_per_atom_of_its_element": {"Ti 3d": 1.75, "Ag 4d": 0.044}}, "ground_state": {"method": "r²SCAN", "program": "our DFT code", "energy_above_hull_meV_per_atom": 56, "magnetic_order": "antiferromagnetic"}, "notes_on_the_results": {"notes": ["Within 1.5 eV of the Fermi level the density of states, per eV and atom and averaged over about 0.1 eV, is highest (0.60) at +0.60 eV. Within 1.5 eV of the Fermi level it is lowest (0.25) at the lower end of that range.", "The rest of the states lies in shells that aren't named, such as most elements' outer s, or in no orbital, as between the atoms. At the Fermi level it is so large that the named shells are a poor description. Most metals' empty p shells aren't projected on, so their neighbours' counts and shares take in part of that weight.", "The remaining notes are on the crystal's structure and ground state.", "A non-collinear magnetic order, of which none was calculated, is likely to be lower."]}, "run_times": {"this_property": ["Our DFT code, r²SCAN single point with density of states (20 atoms, 140 k-points, 882-point k-mesh for the density of states, spin-polarised): 3.4 min on 16 vCPUs (AMD EPYC)."]}}